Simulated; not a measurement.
{"formula": "Ca4MgSi2N6", "space_group": "Fddd", "property": "infrared spectrum", "method": {"name": "r²SCAN, from the harmonic vibrations at Γ and the Born charges", "program": "dft", "known_error": "In our tests of r²SCAN on 200 measured infrared and Raman lines of 41 crystals, half of the frequencies were within 1.6% and nine in ten within 7%, soft ones worst, but no intensity was compared with a measurement."}, "notes": ["By symmetry, the optical modes are 7Ag + 10B1g + 11B2g + 11B3g, seen in Raman spectra alone; 9B1u + 10B2u + 10B3u, seen in infrared spectra alone; and 7Au, seen in neither.", "Only a few kinds of bond are examined in naming a mode's motion, so it may also stretch others.", "The lines are at their harmonic, transverse frequencies. Stability away from Γ wasn't calculated. Intensities are areas, averaged over directions and for a mole of the formula as it's written. A relative one has the largest as 100, and is null where symmetry forbids the line. Brackets give the direction of the field that is absorbed. Only the main shares of the kinetic energy are given.", "The remaining notes are on the crystal's structure and ground state.", "The gap in r²SCAN is typically 20 to 30% too narrow, by our tests."], "values": {"infrared_active_lines": 29, "strongest_line_cm-1": 866, "its_intensity_km_per_mol": 2388, "total_intensity_km_per_mol": 13132, "highest_polar_longitudinal_frequency_cm-1": 960, "lines": [{"frequency_cm-1": 61, "symmetry": "B3u (∥ a)", "relative_intensity": 11, "raman_active": false, "kinetic_energy": "Ca 72%, N 21%"}, {"frequency_cm-1": 65, "symmetry": "B2u (∥ b)", "relative_intensity": 0, "raman_active": false, "kinetic_energy": "Ca 98%"}, {"frequency_cm-1": 114, "symmetry": "B1u (∥ c)", "relative_intensity": 29, "raman_active": false, "kinetic_energy": "Ca 61%, N 31%"}, {"frequency_cm-1": 116, "symmetry": "B3g", "relative_intensity": null, "raman_active": true, "kinetic_energy": "N 45%, Si 31%", "motion": "shifts Si₂N₆ groups"}, {"frequency_cm-1": 129, "symmetry": "B3g", "relative_intensity": null, "raman_active": true, "kinetic_energy": "Ca 80%, N 19%"}, {"frequency_cm-1": 130, "symmetry": "B2g", "relative_intensity": null, "raman_active": true, "kinetic_energy": "Ca 62%, Mg 34%"}, {"frequency_cm-1": 134, "symmetry": "B1g", "relative_intensity": null, "raman_active": true, "kinetic_energy": "Ca 89%"}, {"frequency_cm-1": 142, "symmetry": "B2u (∥ b)", "relative_intensity": 0, "raman_active": false, "kinetic_energy": "Ca 62%, Mg 34%"}, {"frequency_cm-1": 150, "symmetry": "B3u (∥ a)", "relative_intensity": 11, "raman_active": false, "kinetic_energy": "Ca 68%, N 24%"}, {"frequency_cm-1": 151, "symmetry": "Ag", "relative_intensity": null, "raman_active": true, "kinetic_energy": "Ca 99%"}, {"frequency_cm-1": 171, "symmetry": "Au", "relative_intensity": null, "raman_active": false, "kinetic_energy": "Ca 99%"}, {"frequency_cm-1": 171, "symmetry": "B2g", "relative_intensity": null, "raman_active": true, "kinetic_energy": "Ca 63%, Mg 28%"}, {"frequency_cm-1": 181, "symmetry": "B2g", "relative_intensity": null, "raman_active": true, "kinetic_energy": "Ca 38%, Si 31%, N 30%", "motion": "shifts Si₂N₆ groups"}, {"frequency_cm-1": 191, "symmetry": "B3u (∥ a)", "relative_intensity": 14, "raman_active": false, "kinetic_energy": "Ca 77%"}, {"frequency_cm-1": 192, "symmetry": "B3g", "relative_intensity": null, "raman_active": true, "kinetic_energy": "Ca 75%, N 24%"}, {"frequency_cm-1": 196, "symmetry": "B2u (∥ b)", "relative_intensity": 10, "raman_active": false, "kinetic_energy": "Mg 41%, Ca 41%"}, {"frequency_cm-1": 198, "symmetry": "B1g", "relative_intensity": null, "raman_active": true, "kinetic_energy": "Ca 66%, Mg 18%"}, {"frequency_cm-1": 203, "symmetry": "B2g", "relative_intensity": null, "raman_active": true, "kinetic_energy": "Ca 61%, Mg 23%"}, {"frequency_cm-1": 208, "symmetry": "B3g", "relative_intensity": null, "raman_active": true, "kinetic_energy": "Ca 64%, N 28%"}, {"frequency_cm-1": 211, "symmetry": "B1u (∥ c)", "relative_intensity": 24, "raman_active": false, "kinetic_energy": "Ca 41%, N 37%, Si 16%"}, {"frequency_cm-1": 230, "symmetry": "B1g", "relative_intensity": null, "raman_active": true, "kinetic_energy": "N 75%, Si 23%"}, {"frequency_cm-1": 238, "symmetry": "B3u (∥ a)", "relative_intensity": 0, "raman_active": false, "kinetic_energy": "N 50%, Ca 50%"}, {"frequency_cm-1": 249, "symmetry": "Ag", "relative_intensity": null, "raman_active": true, "kinetic_energy": "Ca 100%"}, {"frequency_cm-1": 260, "symmetry": "B1g", "relative_intensity": null, "raman_active": true, "kinetic_energy": "N 48%, Mg 27%, Si 15%"}, {"frequency_cm-1": 260, "symmetry": "B2g", "relative_intensity": null, "raman_active": true, "kinetic_energy": "N 42%, Si 27%, Ca 26%", "motion": "turns Si₂N₆ groups"}, {"frequency_cm-1": 261, "symmetry": "B2u (∥ b)", "relative_intensity": 3, "raman_active": false, "kinetic_energy": "N 49%, Si 29%, Ca 17%", "motion": "turns Si₂N₆ groups"}, {"frequency_cm-1": 274, "symmetry": "Au", "relative_intensity": null, "raman_active": false, "kinetic_energy": "Ca 97%"}, {"frequency_cm-1": 281, "symmetry": "B2u (∥ b)", "relative_intensity": 48, "raman_active": false, "kinetic_energy": "Ca 51%, N 25%, Si 19%"}, {"frequency_cm-1": 288, "symmetry": "B2g", "relative_intensity": null, "raman_active": true, "kinetic_energy": "Ca 62%, N 33%"}, {"frequency_cm-1": 289, "symmetry": "B3g", "relative_intensity": null, "raman_active": true, "kinetic_energy": "Ca 98%"}, {"frequency_cm-1": 290, "symmetry": "B1u (∥ c)", "relative_intensity": 0, "raman_active": false, "kinetic_energy": "N 45%, Si 23%, Mg 22%", "motion": "turns Si₂N₆ groups"}, {"frequency_cm-1": 290, "symmetry": "B2u (∥ b)", "relative_intensity": 0, "raman_active": false, "kinetic_energy": "Ca 69%, N 27%"}, {"frequency_cm-1": 311, "symmetry": "B3u (∥ a)", "relative_intensity": 0, "raman_active": false, "kinetic_energy": "Ca 70%, N 28%"}, {"frequency_cm-1": 317, "symmetry": "B1g", "relative_intensity": null, "raman_active": true, "kinetic_energy": "N 44%, Ca 29%, Si 22%"}, {"frequency_cm-1": 319, "symmetry": "B2g", "relative_intensity": null, "raman_active": true, "kinetic_energy": "Ca 78%"}, {"frequency_cm-1": 325, "symmetry": "B1u (∥ c)", "relative_intensity": 7, "raman_active": false, "kinetic_energy": "Mg 35%, Ca 32%, N 28%"}, {"frequency_cm-1": 325, "symmetry": "B3g", "relative_intensity": null, "raman_active": true, "kinetic_energy": "Ca 66%, N 32%"}, {"frequency_cm-1": 373, "symmetry": "B1g", "relative_intensity": null, "raman_active": true, "kinetic_energy": "Mg 46%, N 29%, Si 22%", "motion": "stretches Mg–N"}, {"frequency_cm-1": 383, "symmetry": "B1u (∥ c)", "relative_intensity": 17, "raman_active": false, "kinetic_energy": "N 64%, Mg 25%", "motion": "bends Si₂N₆ groups"}, {"frequency_cm-1": 403, "symmetry": "B3u (∥ a)", "relative_intensity": 0, "raman_active": false, "kinetic_energy": "N 89%", "motion": "bends Si₂N₆ groups"}, {"frequency_cm-1": 405, "symmetry": "Ag", "relative_intensity": null, "raman_active": true, "kinetic_energy": "N 97%", "motion": "bends Si₂N₆ groups"}, {"frequency_cm-1": 414, "symmetry": "Au", "relative_intensity": null, "raman_active": false, "kinetic_energy": "N 99%", "motion": "bends Si₂N₆ groups"}, {"frequency_cm-1": 420, "symmetry": "B3g", "relative_intensity": null, "raman_active": true, "kinetic_energy": "N 99%", "motion": "bends Si₂N₆ groups"}, {"frequency_cm-1": 448, "symmetry": "B3u (∥ a)", "relative_intensity": 36, "raman_active": false, "kinetic_energy": "Mg 75%, N 20%", "motion": "stretches Mg–N"}, {"frequency_cm-1": 451, "symmetry": "B3g", "relative_intensity": null, "raman_active": true, "kinetic_energy": "Mg 74%, N 20%", "motion": "stretches Mg–N"}, {"frequency_cm-1": 451, "symmetry": "B2u (∥ b)", "relative_intensity": 0, "raman_active": false, "kinetic_energy": "N 57%, Si 34%", "motion": "bends Si₂N₆ groups"}, {"frequency_cm-1": 453, "symmetry": "B2g", "relative_intensity": null, "raman_active": true, "kinetic_energy": "N 59%, Si 34%", "motion": "bends Si₂N₆ groups"}, {"frequency_cm-1": 473, "symmetry": "B2u (∥ b)", "relative_intensity": 25, "raman_active": false, "kinetic_energy": "N 89%", "motion": "bends Si₂N₆ groups"}, {"frequency_cm-1": 474, "symmetry": "Au", "relative_intensity": null, "raman_active": false, "kinetic_energy": "N 79%, Si 21%", "motion": "bends Si₂N₆ groups"}, {"frequency_cm-1": 478, "symmetry": "Ag", "relative_intensity": null, "raman_active": true, "kinetic_energy": "N 79%, Si 21%", "motion": "bends Si₂N₆ groups"}, {"frequency_cm-1": 485, "symmetry": "B2g", "relative_intensity": null, "raman_active": true, "kinetic_energy": "N 91%", "motion": "bends Si₂N₆ groups"}, {"frequency_cm-1": 486, "symmetry": "B1u (∥ c)", "relative_intensity": 0, "raman_active": false, "kinetic_energy": "Si 53%, N 46%", "motion": "bends Si₂N₆ groups"}, {"frequency_cm-1": 490, "symmetry": "B1g", "relative_intensity": null, "raman_active": true, "kinetic_energy": "Si 54%, N 45%", "motion": "bends Si₂N₆ groups"}, {"frequency_cm-1": 493, "symmetry": "B3u (∥ a)", "relative_intensity": 41, "raman_active": false, "kinetic_energy": "N 85%", "motion": "bends Si₂N₆ groups"}, {"frequency_cm-1": 494, "symmetry": "B3g", "relative_intensity": null, "raman_active": true, "kinetic_energy": "N 85%", "motion": "bends Si₂N₆ groups"}, {"frequency_cm-1": 552, "symmetry": "B1u (∥ c)", "relative_intensity": 8, "raman_active": false, "kinetic_energy": "N 65%, Si 30%", "motion": "bends Si₂N₆ groups"}, {"frequency_cm-1": 564, "symmetry": "B1g", "relative_intensity": null, "raman_active": true, "kinetic_energy": "N 84%", "motion": "bends Si₂N₆ groups"}, {"frequency_cm-1": 612, "symmetry": "Ag", "relative_intensity": null, "raman_active": true, "kinetic_energy": "N 70%, Si 30%", "motion": "bends Si₂N₆ groups"}, {"frequency_cm-1": 618, "symmetry": "Au", "relative_intensity": null, "raman_active": false, "kinetic_energy": "N 64%, Si 34%", "motion": "bends Si₂N₆ groups"}, {"frequency_cm-1": 626, "symmetry": "B1u (∥ c)", "relative_intensity": 0, "raman_active": false, "kinetic_energy": "N 94%", "motion": "stretches Si–N antisymmetrically"}, {"frequency_cm-1": 628, "symmetry": "B1g", "relative_intensity": null, "raman_active": true, "kinetic_energy": "N 94%", "motion": "stretches Si–N antisymmetrically"}, {"frequency_cm-1": 709, "symmetry": "B3u (∥ a)", "relative_intensity": 52, "raman_active": false, "kinetic_energy": "N 58%, Si 36%", "motion": "stretches Si–N"}, {"frequency_cm-1": 709, "symmetry": "B3g", "relative_intensity": null, "raman_active": true, "kinetic_energy": "N 59%, Si 36%", "motion": "stretches Si–N"}, {"frequency_cm-1": 725, "symmetry": "Ag", "relative_intensity": null, "raman_active": true, "kinetic_energy": "N 84%, Si 16%", "motion": "stretches Si–N symmetrically"}, {"frequency_cm-1": 726, "symmetry": "Au", "relative_intensity": null, "raman_active": false, "kinetic_energy": "N 86%", "motion": "stretches Si–N symmetrically"}, {"frequency_cm-1": 727, "symmetry": "B2u (∥ b)", "relative_intensity": 59, "raman_active": false, "kinetic_energy": "Si 50%, N 49%", "motion": "stretches Si–N"}, {"frequency_cm-1": 728, "symmetry": "B2g", "relative_intensity": null, "raman_active": true, "kinetic_energy": "Si 50%, N 48%", "motion": "stretches Si–N"}, {"frequency_cm-1": 821, "symmetry": "B3u (∥ a)", "relative_intensity": 52, "raman_active": false, "kinetic_energy": "N 89%", "motion": "stretches Si–N symmetrically"}, {"frequency_cm-1": 823, "symmetry": "B3g", "relative_intensity": null, "raman_active": true, "kinetic_energy": "N 88%", "motion": "stretches Si–N symmetrically"}, {"frequency_cm-1": 840, "symmetry": "B2u (∥ b)", "relative_intensity": 0, "raman_active": false, "kinetic_energy": "N 64%, Si 36%", "motion": "stretches Si–N antisymmetrically"}, {"frequency_cm-1": 842, "symmetry": "B2g", "relative_intensity": null, "raman_active": true, "kinetic_energy": "N 65%, Si 35%", "motion": "stretches Si–N antisymmetrically"}, {"frequency_cm-1": 866, "symmetry": "B1u (∥ c)", "relative_intensity": 100, "raman_active": false, "kinetic_energy": "N 64%, Si 36%", "motion": "stretches Si–N antisymmetrically"}, {"frequency_cm-1": 893, "symmetry": "Ag", "relative_intensity": null, "raman_active": true, "kinetic_energy": "N 69%, Si 31%", "motion": "stretches Si–N symmetrically"}, {"frequency_cm-1": 919, "symmetry": "Au", "relative_intensity": null, "raman_active": false, "kinetic_energy": "N 69%, Si 30%", "motion": "stretches Si–N symmetrically"}, {"frequency_cm-1": 939, "symmetry": "B1g", "relative_intensity": null, "raman_active": true, "kinetic_energy": "N 64%, Si 35%", "motion": "stretches Si–N antisymmetrically"}]}, "structure": {"origin_choice": 2, "cell": {"a": 7.559, "b": 9.624, "c": 19.273}, "sites": [["Ca", "16g", 0.125, 0.125, 0.2876], ["Ca", "16g", 0.125, 0.125, 0.4729], ["Mg", "8a", 0.125, 0.125, 0.125], ["Si", "16e", 0.4682, 0.125, 0.125], ["N", "16f", 0.125, 0.4852, 0.125], ["N", "32h", 0.0884, 0.371, 0.4481]], "relaxed_in": "r²SCAN", "starting_structure": "a guess, made by putting other elements into another crystal's structure, and relaxing or resizing it with learned potentials"}, "ground_state": {"method": "r²SCAN", "program": "dft", "energy_above_hull_meV_per_atom": 0, "magnetic_order": "none"}, "notes_on_the_results": {"notes": ["The Born charges, as means over directions and each element's atoms, are 2.41 for Ca, 1.84 for Mg, 2.44 for Si and −2.73 for N. A line's dipole needn't follow from the mean Born charges, since their principal values run from 1.45 to 2.38 for Mg, from 1.66 to 3.17 for Si and from −3.55 to −2.18 for N."]}, "run_times": {"this_property": ["r²SCAN DFPT Γ-point phonons, permittivity and Born charges with their ground state (26 atoms, 32 k-points, further k-points of its own for the field's response): 43 s on 16 vCPUs (AMD EPYC)."]}}